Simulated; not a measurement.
{"formula": "Cs2RbVO4", "space_group": "P2_1/m", "property": "orbital make-up of the electronic states", "method": {"name": "r²SCAN, with Löwdin's projections of the states", "program": "our DFT code", "known_error": "In our tests on 61 crystals, our DFT code and VASP agreed within 0.05 eV on a centre and 1 point on a share nine times in ten, but another choice of orbitals often changes a share by 10 to 60% of itself, and typically moves a centre by 0.1 eV, or by 0.3 for an early metal's d and 0.7 for a metal's p."}, "notes": ["Our DFT code projects the states on free atoms' orbitals, made orthogonal by Löwdin's method, and our own script averages over energy, so counts and shares are approximate.", "A shell's centre is the mean energy of the middle 80% of its filled states, over all its element's atoms, and its marks are the means around their 10% and 90% points. Its count includes its share of the bonds, so a formally empty shell has one too.", "What a shell has below the lowest energy that is counted, as in the 2s bands of N, O and F, is left out, so its count can be short.", "Energies are from the valence-band top, and states are counted down to −12 eV, or −17 for Cs 5p and Rb 4p. A shell may have gaps between its marks, so its centre is a mean and needn't be a level. Weight in a distant band can pull a mark far out, and the centre too.", "The shares of the highest filled and the lowest empty state are means over any states that are degenerate with them. Those within 0.3 eV can differ, since a flatter band nearby can outweigh that state.", "The rest of the states lies in shells that aren't named, such as most elements' outer s, or in no orbital, as between the atoms. Most metals' empty p shells aren't projected on, so their neighbours' counts and shares take in part of that weight.", "The empty d shell of Cs isn't projected on, so the other atoms' shares take in part of that weight.", "These states are calculated without spin–orbit coupling, which would split Cs 5p and Rb 4p.", "The remaining notes are on the crystal's structure and ground state.", "In a chromate or an alkali metal's vanadate, the gap in r²SCAN can be too wide, as four were by 15 to 23% in our tests."], "structure": {"cell": {"a": 6.868, "b": 6.436, "c": 8.268, "beta": 90.98}, "sites": [["Cs", "2e", 0.0829, 0.25, 0.173], ["Cs", "2e", 0.6816, 0.25, 0.4913], ["Rb", "2e", 0.6083, 0.25, 0.9579], ["V", "2e", 0.1798, 0.25, 0.7254], ["O", "2e", 0.198, 0.25, 0.52], ["O", "2e", 0.9405, 0.25, 0.784], ["O", "4f", 0.2942, 0.0334, 0.8045]], "relaxed_in": "r²SCAN", "starting_structure": "a guess, made by putting other elements into another crystal's structure, and relaxing or resizing it with learned potentials"}, "values": {"filled_shells": {"Cs 5p": {"electrons_per_atom": 5.9, "centre_eV": -6.88, "lower_mark_eV": -7.3, "upper_mark_eV": -6.4}, "Rb 4p": {"electrons_per_atom": 6.0, "centre_eV": -9.33, "lower_mark_eV": -9.7, "upper_mark_eV": -9.0}, "V 3d": {"electrons_per_atom": 3.0, "centre_eV": -2.27, "lower_mark_eV": -2.5, "upper_mark_eV": -2.1}, "O 2p": {"electrons_per_atom": 5.0, "centre_eV": -1.25, "lower_mark_eV": -2.4, "upper_mark_eV": -0.1}}, "shares_within_0.3_eV_of_the_valence_band_top_percent": {"O 2p": 97, "the rest": 3}, "shares_within_0.3_eV_of_the_conduction_band_bottom_percent": {"V 3d": 61, "O 2p": 22, "the rest": 17}, "shares_of_the_highest_filled_state_percent": {"O 2p": 97, "the rest": 3}, "shares_of_the_lowest_empty_state_percent": {"V 3d": 54, "O 2p": 16, "the rest": 30}}, "ground_state": {"method": "r²SCAN", "program": "our DFT code", "energy_above_hull_meV_per_atom": 4, "magnetic_order": "none"}, "notes_on_the_results": {"notes": ["The highest energy at which Cs 5p holds most of the states is −6.36 eV, and the next band begins 3.80 eV above that. The highest energy at which Rb 4p holds most of the states is −9.06 eV, and the next band begins 1.65 eV above that."]}, "run_times": {"this_property": ["Our DFT code, r²SCAN single point with density of states (16 atoms, 48 k-points, 504-point k-mesh for the density of states): 42 s on 16 vCPUs (Intel Xeon)."]}}